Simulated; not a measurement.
{"property": "how strain changes a point defect's energies", "host": "polar Hf0.5Zr0.5O2 with its cations ordered", "formula": "HfZrO4", "defect": "Al on a site of Zr paired with Si on a site of Hf", "symbol": "Al_Zr–Si_Hf", "method": "Plane-wave PAW DFT, in a supercell of 144 sites with one k-point away from Γ, Gaussian smearing of 0.01 eV and no symmetry, at 0 K and without vibrations, dispersion or spin–orbit coupling. Each charge starts from its own lowest site, structure and spin, which a search of many sites, rebonded shapes and random moves had found in r²SCAN and HSE06, without strain and with an older build. HSE06 relaxed the atoms to 0.005 eV/Å without strain, and to 0.01 at each strain of the series. DD-r²SCAN and r²SCAN each moved the atoms again, without strain. Each method has its own lattice and elastic constants, and its cutoff's middle is 510 eV in HSE06, 570 eV in DD-r²SCAN and 570 eV in r²SCAN. DD-r²SCAN is a dielectric-dependent global hybrid on r²SCAN, whose 20.5% of exact exchange is the inverse of r²SCAN's optical permittivity. Each relaxed cell was searched for lower electronic states. A strained one starts from the unstrained structure and magnetic order, so another form may come lower under strain. Dipoles come from the stress less the perfect supercell's, averaged over the defect's own symmetry. Charged formation energies have Kumagai and Oba's correction, with r²SCAN's static permittivity and its slope in the strain. Their dipoles take the band edge's own slope, in place of the program's estimated offset.", "known_error": "Against measurements, and as a share of their mean size, HSE06 missed the volumes of 12 dopants in Si, Ge, GaAs and diamond by 20% on average, the pressure shifts of 16 levels in Si, Ge, GaAs and InP by 19%, and the traceless dipoles of 6 defects in Si and diamond by 26%, with every clear sign right. Most of those levels' shifts are largely the band's own. No other host was checked, and so no oxide or nitride.", "definitions": "Strain and stress are positive in tension. The conventional cell's a lies along x and its b in the plane of x and y, and tensors are listed as xx, yy, zz, yz, xz and xy. The elastic dipole is minus the formation energy's slope in the strain, with the atoms' chemical potentials fixed. The relaxation volume is that energy's slope in the pressure, where 1 Å³ is 6.24 meV/GPa. It's the crystal's change of volume at a fixed number of sites. An atom's listed neighbours are only its nearest, and may leave out bonds that are over about a tenth longer. A charged defect's values depend on where its electrons go, and have the Fermi level tied to the valence band's top unless they name the conduction band. Where a strain splits either edge, dipoles and slopes take its mean, while the series takes the highest valence state and the lowest conduction one. Under biaxial strain the crystal is a film on the named plane with a free face, and under uniaxial stress a bar along the named direction with free sides, both by linear elasticity. The values hold only for the printed form and its copies under the host's symmetry. Any form on an unlike site or along an unlike bond wasn't strained, though it can lie close in energy and have slopes of the other sign.", "notes": ["By the search it can also take the charge -3, -2, 0, +1 and +2, at which it wasn't strained."], "host_crystal": {"space_group": "Pc", "a_b_c_Å": {"HSE06": [5.256, 5.046, 5.072], "DD-r²SCAN": [5.242, 5.034, 5.059], "r²SCAN": [5.265, 5.051, 5.078]}, "β_in_HSE06_degrees": 90.2, "volume_per_atom_Å3": {"HSE06": 11.21, "DD-r²SCAN": 11.13, "r²SCAN": 11.25}, "bulk_modulus_GPa": {"HSE06": 215, "DD-r²SCAN": 227, "r²SCAN": 214}, "elastic_constants_in_HSE06_GPa": {"C11": 370, "C12": 141, "C13": 105, "C22": 415, "C23": 132, "C25": 3, "C33": 406, "C35": 3, "C44": 95, "C46": -2, "C55": 88, "C66": 130}, "band_gap_eV": {"HSE06": 5.63, "DD-r²SCAN": 6.36, "r²SCAN": 4.47}, "gap_under_pressure_meV_per_GPa": {"HSE06": 10.9, "DD-r²SCAN": 13.5, "r²SCAN": 13.0}, "dipole_to_add_per_unit_charge_for_the_conduction_band_in_HSE06_eV": [-0.3, 3.6, 4.3, 0.0, 0.6, 0.0]}, "states": [{"charge": -1, "net_spin_μB": 0, "structure_in_HSE06": {"point_group_within_0.1_Å": "1", "in_words": "One Al has 6 O at 1.90 to 2.10 Å, and lies 0.28 Å from a site of Zr, which in the perfect crystal has 7 neighbours at a mean 2.16 Å. One Si has 5 O at 1.72 to 1.86 Å, and lies 0.24 Å from a site of Hf, which in the perfect crystal has 7 neighbours at a mean 2.15 Å. The host's other largest moves are O by 0.62 Å, O by 0.47 Å, O by 0.45 Å and O by 0.34 Å.", "nearest_atoms_Å": ["Al -1.66 0.01 1.32", "Si 1.66 -0.01 -1.32", "O 0.67 -1.22 -2.04", "O 0.53 1.12 -0.57", "O 2.02 -0.80 0.23", "O 2.23 1.18 -2.55", "O 3.17 -0.87 -2.00", "O -0.64 -1.39 0.54", "O -2.06 -0.89 2.95", "O -3.21 -0.89 0.49", "O -0.20 1.04 2.18", "O -2.30 1.30 -0.05", "O -2.76 1.43 2.42", "O -0.38 1.40 -2.91"]}, "Bader_charges_and_volumes_in_HSE06": "Al +2.59 e and 3.5 Å³; Si +3.28 e and 2.9 Å³; the perfect host's Hf +2.78 e and 9.7 Å³; the perfect host's O -1.38 e and 11.9 Å³; the perfect host's Zr +2.74 e and 9.8 Å³", "elastic_dipole_eV": {"HSE06": [0.8, -17.2, -10.0, -5.6, 1.2, 3.0], "DD-r²SCAN": [-0.6, -17.6, -10.2, -5.9, 0.8, 3.2], "r²SCAN": [0.3, -16.1, -9.5, -5.4, 0.9, 3.1]}, "relaxation_volume_Å3": {"HSE06": -5.9, "DD-r²SCAN": -6.3, "r²SCAN": -5.9}, "relaxation_volume_with_the_Fermi_level_at_the_conduction_band_Å3": {"HSE06": -7.7, "DD-r²SCAN": -8.5, "r²SCAN": -8.0}, "slopes_of_the_formation_energy": {"meV_per_%_of_biaxial_strain": {"(0 0 1)": {"HSE06": 106, "DD-r²SCAN": 121, "r²SCAN": 100}}, "meV_per_%_of_strain_under_uniaxial_stress": {"[1 0 0]": {"HSE06": -74, "DD-r²SCAN": -65, "r²SCAN": -68}}}}], "agreement_of_the_methods": "Each of the defect's volumes and slopes has 3 methods. Of the 4 that aren't close to zero, they agree on every sign, and their range is a median 11% of the largest size.", "series_in_HSE06": {"hydrostatic_pressure": {"volume_change_%": [-1.5, 0.0, 1.5], "pressure_GPa": [3.38, 0.0, -3.06], "band_gap_eV": [5.668, 5.627, 5.598], "charge_-1": {"change_in_formation_energy_meV": [-138, 0, 104], "mean_distance_from_Al_to_its_6_nearest_O_Å": [1.968, 1.975, 1.981], "mean_distance_from_Si_to_its_5_nearest_O_Å": [1.787, 1.786, 1.787]}}, "biaxial_strain_on_(0 0 1)": {"strain_%": [-2.0, -1.0, 0.0, 1.0, 2.0], "stress_GPa": [-10.21, -4.89, 0.0, 4.36, 8.01], "volume_change_per_unit_strain": 1.42, "band_gap_eV": [5.648, 5.638, 5.627, 5.625, 5.643], "rise_of_the_valence_top_beyond_its_mean_slope_meV": [0, -1, 0, -4, -19], "charge_-1": {"change_in_formation_energy_meV": [-396, -154, 0, 61, 21], "mean_distance_from_Al_to_its_6_nearest_O_Å": [1.961, 1.968, 1.975, 1.982, 1.988], "mean_distance_from_Si_to_its_5_nearest_O_Å": [1.797, 1.792, 1.786, 1.786, 1.79]}}, "uniaxial_stress_along_[1 0 0]": {"strain_%": [-1.0, 0.0, 1.0], "stress_GPa": [-3.24, 0.0, 2.98], "volume_change_per_unit_strain": 0.55, "band_gap_eV": [5.607, 5.627, 5.648], "charge_-1": {"change_in_formation_energy_meV": [54, 0, -92], "mean_distance_from_Al_to_its_6_nearest_O_Å": [1.976, 1.975, 1.973], "mean_distance_from_Si_to_its_5_nearest_O_Å": [1.787, 1.786, 1.786]}}}, "run_times": ["HSE06 relaxation and search for lower states of the perfect supercell, in the DFT code (144 atoms): 38 s on one H100.", "HSE06 relaxation and search for lower states, in the DFT code (144 atoms): 42 s on one H100.", "HSE06 relaxations and searches for lower states under strain of the perfect supercell, in the DFT code, 2 runs (144 atoms): 71 to 140 s each on one H200.", "HSE06 relaxations and searches for lower states under strain of the perfect supercell, in the DFT code (144 atoms): 72 s on one H100.", "HSE06 relaxations and searches for lower states under strain, in the DFT code (144 atoms): 262 s on one H100.", "DD-r²SCAN relaxation and search for lower states of the perfect supercell, in the DFT code (144 atoms): 51 s on one H100.", "DD-r²SCAN relaxation and search for lower states, in the DFT code (144 atoms): 50 s on one H100.", "r²SCAN relaxation and search for lower states of the perfect supercell, in the DFT code (144 atoms): 185 s on 8 vCPUs (AMD EPYC).", "r²SCAN relaxation and search for lower states, in the DFT code (144 atoms): 327 s on 8 vCPUs (Intel Xeon)."]}